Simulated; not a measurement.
{"property": "nucleation of a metal on a surface: a small cluster, flat against heaped", "metal": "Ag", "atoms": 2, "substrate": "monolayer WS₂", "series": ["Ag clusters on monolayer WS₂, by the number of atoms", "Clusters of 2 atoms on monolayer WS₂, by the metal", "Clusters of 2 Ag atoms, by the substrate"], "slab": "It's one free-standing layer. Its cell has 48 atoms.", "method": "Plane-wave PAW DFT, with a dipole correction, a 2×2 k-mesh and 0.03 eV of Gaussian smearing, from which the energies are extrapolated to none. r²SCAN+rVV10 (cutoff 450 eV) chose the structures. PBEsol (420 eV) and rev-vdW-DF2 (420 eV) relaxed those again wherever they give a value, with no wider search. Each of these has its own lattice constant. HSE06+D3(BJ) (420 eV) gives single points on r²SCAN+rVV10's structures. In the DFT code each final energy had a search for lower electronic states with collinear spins, which doesn't try every magnetic order. There is no spin–orbit, zero-point or thermal term, and no vibrations were calculated. The free atom is in each method's lowest state, which needn't be the real atom's.", "search": "The learned potentials PET-MAD-S v1.6.0 and PET-OMat-S v1.0.0 (with D3) and a third one relaxed 350 random, grown and altered starts, and any that split or came within 4.3 Å of its periodic image was dropped. r²SCAN+rVV10 at 450 eV on a 1×1 k-mesh shifted off Γ began to relax 13 of their low structures, and went on with 8, of which 4 had the full settings. A potential also chose some of the relaxations' steps, but every structure here ends on DFT's own forces (at most 0.06 eV/Å, or 0.08 in the other relaxed methods).", "definitions": "A cluster is heaped if an atom sits on top of others, or stands over 1.2 Å above one and clearly further from the slab, so an upright one counts. Any other is called flat, and can be tilted, puckered or even three-dimensional. Either may be a saddle. One under which a bond of the slab has parted counts apart, as reacted. Reactions, alloying and defects weren't searched for. But for their difference, the energies are of the lower of flat and heaped, and a positive binding is a gain.", "known_errors": "This method missed our own marks against measurements. In r²SCAN+rVV10, dimers' binding on metals had a median error of 47% (0.09 eV; always guessing the measured median gives 34%), too strong in 6 of 14, with the right sign in 10 of 11 changes over 0.1 eV. Lone atoms' binding, nearly all on metals, had a median error of 26% (0.53 eV; always guessing the measured median gives 15%), too strong in 21 of 26, with the right sign in 48 of 62 changes over 0.1 eV. Whether the flat cluster of six is the lower gave the observed wetting in 50 of 59 pairs, and wrongly said 'wets' in 9 and 'does not wet' in 0, while guessing that metals alone are wetted gets 50. No nitride, silica or passivated face was among these. A search of twice the effort from another seed, on 25 random pairs of this sort, ended over 0.1 eV lower for 8 of 129 structures and as much higher for 1 (by at most 1.2 eV, or 11% of that one's binding against free atoms). It found 6 forms that the first hadn't, and missed 3. With a denser mesh (and a metal one layer thicker) or a wider sheet, the binding per atom of 12 clusters of four against free atoms moved by at most 0.09 eV (2%). Heaped less flat moved by at most 0.11 eV (10% of its mean size), but for one case whose new search missed the lowest heap, by 2.0 eV.", "energies_eV": {"heaped less flat, for the whole cluster (positive if flat is lower)": {"r²SCAN+rVV10": 0.03, "PBEsol": -0.03, "rev-vdW-DF2": -0.05, "HSE06+D3(BJ)": 0.08}, "binding per atom, against lone adatoms": {"r²SCAN+rVV10": 0.59, "PBEsol": 0.62, "rev-vdW-DF2": 0.62, "HSE06+D3(BJ)": 0.57}, "binding of the last atom, against a lone adatom": {"r²SCAN+rVV10": 1.18, "PBEsol": 1.24, "rev-vdW-DF2": 1.24, "HSE06+D3(BJ)": 1.14}, "energy per atom over the bulk metal": {"r²SCAN+rVV10": 1.88, "PBEsol": 1.8, "rev-vdW-DF2": 1.57}, "binding per atom, against free atoms": {"r²SCAN+rVV10": 1.3, "PBEsol": 1.29, "rev-vdW-DF2": 1.2, "HSE06+D3(BJ)": 1.28}}, "agreement_on_the_sign": {"heaped less flat, for the whole cluster (positive if flat is lower)": "too close to tell, as a value is within 0.05 eV of zero", "binding per atom, against lone adatoms": "all 4 methods agree"}, "structures_in_r²SCAN+rVV10": {"surface_cell_ang": [[12.68, 0.0], [6.34, 10.98]], "flat": {"shape": "a line", "raised_atoms": 0, "distances_between_neighbours_ang": [2.58], "each_atom's_nearest_in_the_slab_ang": ["S 2.80, S 3.05, S 3.05", "S 2.70"], "heights_over_the_clean_slab's_highest_atom_but_H_ang": [2.33, 2.4], "largest_move_of_a_slab_atom_but_H_ang": 0.03, "bader_charge_e": 0.23, "atoms'_Hirshfeld_moments_muB": [0.0, 0.0], "moment_of_the_cell_muB": 0.0, "highest_filled_and_lowest_empty_level_on_the_mesh_from_the_vacuum_eV": [-4.83, -3.78], "binding_within_the_cluster_lifted_off_and_frozen_eV": 1.77, "binding_of_that_frozen_cluster_to_the_slab_eV": 0.82, "distance_to_its_periodic_image_ang": 10.5, "atoms_from_its_middle_ang": ["Ag 1.12 -0.65 -0.04", "Ag -1.12 0.65 0.04"], "nearest_slab_atoms_ang": ["S -2.24 1.29 -2.34", "S 2.49 -1.44 -2.34", "S -0.67 -1.46 -2.37", "S 0.93 1.31 -2.37"]}, "heaped": {"shape": "a line", "raised_atoms": 1, "distances_between_neighbours_ang": [2.54], "each_atom's_nearest_in_the_slab_ang": ["S 4.63", "S 2.51"], "heights_over_the_clean_slab's_highest_atom_but_H_ang": [4.36, 2.23], "largest_move_of_a_slab_atom_but_H_ang": 0.01, "bader_charge_e": 0.05, "atoms'_Hirshfeld_moments_muB": [0.0, 0.0], "moment_of_the_cell_muB": 0.0, "highest_filled_and_lowest_empty_level_on_the_mesh_from_the_vacuum_eV": [-5.03, -3.81], "binding_within_the_cluster_lifted_off_and_frozen_eV": 1.78, "binding_of_that_frozen_cluster_to_the_slab_eV": 0.78, "distance_to_its_periodic_image_ang": 11.7, "atoms_from_its_middle_ang": ["Ag -0.59 0.35 1.06", "Ag 0.59 -0.35 -1.06"], "nearest_slab_atoms_ang": ["S 1.58 -0.93 -3.31", "S 0.00 1.81 -3.29", "S -1.59 -0.93 -3.29"]}}, "states_in_HSE06+D3(BJ)": {"flat": {"moment_of_the_cell_muB": 0.0, "highest_filled_and_lowest_empty_level_on_the_mesh_from_the_vacuum_eV": [-4.84, -3.52]}, "heaped": {"moment_of_the_cell_muB": 0.0, "highest_filled_and_lowest_empty_level_on_the_mesh_from_the_vacuum_eV": [-5.08, -3.64]}, "clean slab": {"band_edges_from_the_vacuum_on_a_3x3_mesh_through_Gamma_eV": [-6.12, -3.79]}, "D3's_part_of_heaped_less_flat_which_can_jump_with_coordination_eV": 0.28}, "lone_adatom": {"binding_against_the_free_atom_eV": {"r²SCAN+rVV10": 0.7, "PBEsol": 0.67, "rev-vdW-DF2": 0.58, "HSE06+D3(BJ)": 0.71}, "in_r²SCAN+rVV10": {"each_atom's_nearest_in_the_slab_ang": ["S 2.77, S 2.77, S 2.78"], "heights_over_the_clean_slab's_highest_atom_but_H_ang": [2.1], "largest_move_of_a_slab_atom_but_H_ang": 0.01, "bader_charge_e": 0.21, "atoms'_Hirshfeld_moments_muB": [0.5], "moment_of_the_cell_muB": 1.0, "highest_filled_and_lowest_empty_level_on_the_mesh_from_the_vacuum_eV": [-4.36, -3.91]}}, "free_atom's_unpaired_electrons": {"r²SCAN+rVV10": 1.0, "PBEsol": 1.0, "rev-vdW-DF2": 1.0, "HSE06+D3(BJ)": 1.0}, "bulk_metal_cohesive_energy_eV": {"r²SCAN+rVV10": 3.17, "PBEsol": 3.09, "rev-vdW-DF2": 2.77}, "clean_slab_in_r²SCAN+rVV10": {"band_edges_from_the_vacuum_on_a_3x3_mesh_through_Gamma_eV": [-5.95, -3.98]}, "run_times": ["relaxations with a learned potential, and not DFT, 5 runs (49 to 50 atoms): 1 to 10 s each on one shared H100.", "search for a cluster's structures on the learned potential PET-MAD-S v1.6.0, 2 runs (49 to 50 atoms): 60 to 121 s each on 8 vCPUs (Intel Xeon).", "search for a cluster's structures on the learned potential PET-OMat-S v1.0.0, 2 runs (49 to 50 atoms): 47 to 106 s each on 8 vCPUs (Intel Xeon).", "r²SCAN+rVV10 points of a first look at a cluster, in the DFT code, 8 runs (49 to 50 atoms): 47 to 152 s each on 8 vCPUs (AMD EPYC, Intel Xeon).", "r²SCAN+rVV10 points of a first look at a cluster (first steps chosen on PET-MAD-S v1.6.0, corrected to them), in the DFT code, 5 runs (49 to 50 atoms): 66 to 150 s each on 8 vCPUs (AMD EPYC, Intel Xeon).", "r²SCAN+rVV10 points of a first look at a cluster (first steps chosen on PET-OMat-S v1.0.0, corrected to them), in the DFT code, 7 runs (49 to 50 atoms): 76 to 335 s each on 8 vCPUs (AMD EPYC, Intel Xeon).", "r²SCAN+rVV10 points that relax a cluster (first steps chosen on PET-OMat-S v1.0.0, corrected to them), in the DFT code, 2 runs (50 atoms): 31 to 35 s each on 8 vCPUs (AMD EPYC, Intel Xeon).", "r²SCAN+rVV10 points that relax a cluster (first steps chosen on PET-MAD-S v1.6.0, corrected to them), in the DFT code, 2 runs (49 to 50 atoms): 34 to 35 s each on 8 vCPUs (AMD EPYC).", "r²SCAN+rVV10 points that relax a cluster, in the DFT code, 2 runs (49 to 50 atoms): 31 to 273 s each on 8 vCPUs (AMD EPYC, Intel Xeon).", "r²SCAN+rVV10 points that relax a cluster, with the search for lower states (first steps chosen on PET-OMat-S v1.0.0, corrected to them), in the DFT code, 2 runs (49 to 50 atoms): 167 to 277 s each on 16 vCPUs (AMD EPYC, Intel Xeon).", "r²SCAN+rVV10 points that relax a cluster, with the search for lower states (first steps chosen on PET-MAD-S v1.6.0, corrected to them), in the DFT code, 3 runs (49 to 50 atoms): 216 to 284 s each on 16 vCPUs (AMD EPYC 9755, Intel Xeon).", "r²SCAN+rVV10 points that relax a cluster, with the search for lower states, in the DFT code (50 atoms): 184 s on 16 vCPUs (Intel Xeon).", "PBEsol points that relax a cluster, with the search for lower states (first steps chosen on PET-OMat-S v1.0.0, corrected to them), in the DFT code (50 atoms): 120 s on 16 vCPUs (Intel Xeon).", "rev-vdW-DF2 points that relax a cluster, with the search for lower states (first steps chosen on PET-OMat-S v1.0.0, corrected to them), in the DFT code (50 atoms): 306 s on 16 vCPUs (Intel Xeon).", "HSE06+D3(BJ) single point of a cluster on its slab, with the search for lower states, in the DFT code, 3 runs (49 to 50 atoms): 429 to 632 s each on 32 vCPUs (AMD EPYC, Intel Xeon).", "r²SCAN+rVV10 single points of a cluster lifted off its slab, with the search for lower states, in the DFT code, 2 runs (2 atoms): 91 to 92 s each on 8 vCPUs (Intel Xeon).", "PBEsol points that relax a cluster, with the search for lower states (first steps chosen on PET-MAD-S v1.6.0, corrected to them), in the DFT code, 2 runs (49 to 50 atoms): 112 to 167 s each on 16 vCPUs (Intel Xeon).", "rev-vdW-DF2 points that relax a cluster, with the search for lower states (first steps chosen on PET-MAD-S v1.6.0, corrected to them), in the DFT code, 2 runs (49 to 50 atoms): 308 to 313 s each on 16 vCPUs (Intel Xeon).", "r²SCAN+rVV10 scan of a sheet's lattice constant in the DFT code (3 atoms): 13 s on 8 vCPUs (AMD EPYC).", "r²SCAN+rVV10 relaxation of a clean slab (48 atoms): 75 s on 16 vCPUs (AMD EPYC).", "test of whether clusters break a slab's bonds, on the learned potential PET-MAD-S v1.6.0 (52 atoms): 105 s on 4 vCPUs (AMD EPYC).", "test of whether clusters break a slab's bonds, on the learned potential PET-OMat-S v1.0.0 (52 atoms): 166 s on 4 vCPUs (AMD EPYC).", "drawing of a cluster's random starts, 14 runs (49 to 54 atoms): 1 to 3 s each on 4 vCPUs (AMD EPYC, Intel Xeon).", "PBEsol scan of a sheet's lattice constant in the DFT code (3 atoms): 12 s on 8 vCPUs (AMD EPYC).", "PBEsol relaxation of a clean slab, 2 runs (48 atoms): 8 to 68 s each on 16 vCPUs (AMD EPYC).", "rev-vdW-DF2 scan of a sheet's lattice constant in the DFT code (3 atoms): 23 s on 8 vCPUs (AMD EPYC).", "rev-vdW-DF2 relaxation of a clean slab, 2 runs (48 atoms): 11 to 86 s each on 16 vCPUs (AMD EPYC, Intel Xeon).", "r²SCAN+rVV10 single point of a clean slab, with the search for lower states, in the DFT code (48 atoms): 66 s on 16 vCPUs (AMD EPYC).", "r²SCAN+rVV10 states of a free atom in the DFT code (1 atoms): 28 s on 8 vCPUs (AMD EPYC).", "r²SCAN+rVV10 relaxation of a bulk metal in the DFT code (1 atoms): 8 s on 8 vCPUs (AMD EPYC).", "r²SCAN+rVV10 single point of a clean slab, for its band edges, in the DFT code (48 atoms): 8 s on one H200.", "PBEsol single point of a clean slab, with the search for lower states, in the DFT code (48 atoms): 32 s on 16 vCPUs (AMD EPYC).", "PBEsol states of a free atom in the DFT code (1 atoms): 9 s on 8 vCPUs (AMD EPYC).", "PBEsol relaxation of a bulk metal in the DFT code (1 atoms): 8 s on 8 vCPUs (AMD EPYC).", "rev-vdW-DF2 single point of a clean slab, with the search for lower states, in the DFT code (48 atoms): 40 s on 16 vCPUs (AMD EPYC).", "rev-vdW-DF2 states of a free atom in the DFT code (1 atoms): 23 s on 8 vCPUs (AMD EPYC).", "rev-vdW-DF2 relaxation of a bulk metal in the DFT code (1 atoms): 6 s on 8 vCPUs (AMD EPYC).", "HSE06+D3(BJ) single point of a clean slab, with the search for lower states, in the DFT code (48 atoms): 23 s on one H200.", "HSE06+D3(BJ) states of a free atom in the DFT code (1 atoms): 20 s on 8 vCPUs (AMD EPYC).", "HSE06+D3(BJ) single point of a clean slab, for its band edges, in the DFT code (48 atoms): 8 s on one H200."]}